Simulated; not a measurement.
{"formula": "Rh2InP", "space_group": "Pmmn", "property": "orbital make-up of the electronic states", "method": {"name": "r²SCAN, with Löwdin's projections of the states", "program": "our DFT code", "known_error": "In our tests on 61 crystals, our DFT code and VASP agreed within 0.05 eV on a centre and 1 point on a share nine times in ten, but another choice of orbitals often changes a share by 10 to 60% of itself, and typically moves a centre by 0.1 eV, or by 0.3 for an early metal's d and 0.7 for a metal's p."}, "notes": ["Our DFT code projects the states on free atoms' orbitals, made orthogonal by Löwdin's method, and our own script averages over energy, so counts and shares are approximate.", "A shell's centre is the mean energy of the middle 80% of its filled states, over all its element's atoms, and its marks are the means around their 10% and 90% points. Its count includes its share of the bonds, so a formally empty shell has one too.", "Energies are from the Fermi level, and states are counted down to −12 eV, or −17 for In 5s, In 5p and P 3p. A shell may have gaps between its marks, so its centre is a mean and needn't be a level. Weight in a distant band can pull a mark far out, and the centre too.", "Densities of states are of both spins, and are converged to about 5%, except beside narrow peaks and in dips. Those at the Fermi level are averaged over about 0.1 eV, so beside a steep edge they take in its tail.", "The rest of the states lies in shells that aren't named, such as most elements' outer s, or in no orbital, as between the atoms. Most metals' empty p shells aren't projected on, so their neighbours' counts and shares take in part of that weight.", "These states are calculated without spin–orbit coupling, which would split In 5p."], "structure": {"origin_choice": 2, "cell": {"a": 3.547, "b": 5.626, "c": 6.552}, "sites": [["Rh", "4e", 0.25, 0.0051, 0.182], ["In", "2a", 0.25, 0.25, 0.5608], ["P", "2b", 0.25, 0.75, 0.8999]], "relaxed_in": "r²SCAN", "starting_structure": "a guess, made by putting other elements into another crystal's structure, and relaxing or resizing it with learned potentials"}, "values": {"filled_shells": {"Rh 4d": {"electrons_per_atom": 8.2, "centre_eV": -3.22, "lower_mark_eV": -5.9, "upper_mark_eV": -1.3}, "In 5s": {"electrons_per_atom": 1.2, "centre_eV": -5.83, "lower_mark_eV": -8.0, "upper_mark_eV": -2.5}, "In 5p": {"electrons_per_atom": 1.9, "centre_eV": -3.34, "lower_mark_eV": -7.7, "upper_mark_eV": -0.8}, "P 3p": {"electrons_per_atom": 3.2, "centre_eV": -5.73, "lower_mark_eV": -7.2, "upper_mark_eV": -2.4}}, "states_at_the_fermi_level_per_eV_per_atom": 0.28, "mean_states_per_eV_per_atom_in_ranges_from_the_fermi_level": {"−1.5 to 0 eV": 0.52, "−0.3 to 0 eV": 0.29, "0 to 0.3 eV": 0.3, "0 to 1.5 eV": 0.39}, "shares_at_the_fermi_level_percent": {"Rh 4d": 50, "In 5p": 18, "P 3p": 17, "In 5s": 4, "the rest": 11}, "states_at_the_fermi_level_per_eV_per_atom_of_its_element": {"Rh 4d": 0.29, "In 5s": 0.045, "In 5p": 0.2, "P 3p": 0.19}}, "ground_state": {"method": "r²SCAN", "program": "our DFT code", "energy_above_hull_meV_per_atom": 0, "magnetic_order": "none"}, "notes_on_the_results": {"notes": ["Within 1.5 eV of the Fermi level the density of states, per eV and atom and averaged over about 0.1 eV, is highest (1.25) at the lower end of that range. Within 1.5 eV of the Fermi level it is lowest (0.28) at −0.05 eV."]}, "run_times": {"this_property": ["Our DFT code, r²SCAN single point with density of states (8 atoms, 420 k-points, 2,280-point k-mesh for the density of states): 22 s on 16 vCPUs (AMD EPYC)."]}}